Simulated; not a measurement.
{"property": "energy of slip along a plane", "host": "InP", "host_structure": "zinc-blende", "slip": "slip by 1/6[1 1 -2] on (1 1 1), in the glide set", "condition": "10×10²⁰ free holes per cm³", "series": ["The slip by 1/6[1 1 -2] on (1 1 1), in the glide set in zinc-blende InP, by free carriers"], "definition": "It's the generalised stacking-fault energy: the excess over the perfect crystal, for each unit of area, as the crystal above a plane slips on that below. Its highest value is the unstable fault energy, and isn't a dislocation's Peierls barrier. On the straight path the atoms and the cell relax only along the normal. No atom relaxes along the vector, and the plane keeps its smallest cell, so a lower route may exist. The carriers have a uniform background of opposite charge in place of dopants, in the neutral crystal's lattice. The smearing weakens their binding, and a deep level can draw only on the carriers of this short cell.", "method": "r²SCAN, with plane waves and PAW, in a leaning periodic cell of 12 atoms with no vacuum, and one slip plane in its 20 Å. The learned potential PET-MAD mapped 99 shifts, up to 0.8 Å to either side of the straight path, in the unstrained neutral crystal. It found no route over 4% lower, and r²SCAN's top fell by under 2% when it was shaken and freed sideways. The plane waves faded out smoothly about a cutoff of 360 eV, with Gaussian smearing of 0.1 eV, and energies are taken to zero width. It was relaxed on 9×9×1 k-points, and its energy is on 20×20×2. The DFT code's search for lower electronic states ran on each final structure, and included magnetic ones. HSE06, PBEsol and LDA repeated the highest points and the end as single points on r²SCAN's structures, at 300, 300 and 300 eV. The structures were scaled by 0.995 for PBEsol and 0.987 for LDA, which brings the pure host to that functional's own volume. HSE06 took the coarser mesh, and its energies add r²SCAN's change from that to the finer one. There is no spin–orbit coupling, and no vibration or temperature. Neighbours are listed out to 3.12 Å, or to 1.22 times the nearest one's distance if that is more.", "known_errors": "The energy of slip hasn't been checked against measurements. Cells half as long again moved six curves' tops by 0.3% on average. A search on a wider grid, with about four times the points, found no lower unbroken path for any of 20 curves drawn at random. The effect of strain or of carriers hasn't been checked against measurements.", "geometry_r2SCAN": {"vector_in_the_printed_cells_ang": [2.088, 1.206, 0.0], "its_length_ang": 2.412, "gap_between_the_atomic_planes_ang": 0.853}, "straight_path": {"highest_energy_mJ_per_m2": {"r2SCAN": 925, "HSE06": 891, "PBEsol": 929, "LDA": 992}, "agreement": "The methods agree on the sign. They span 101, or 11% of their mean size.", "its_share_of_the_vector": 0.5, "steepest_slope_r2SCAN_GPa": 12.7, "curve_r2SCAN": {"share_of_the_vector": [0.1, 0.2, 0.3, 0.4, 0.5, 0.6, 0.7, 0.8, 0.9, 1.0], "energy_mJ_per_m2": [169, 468, 719, 873, 925, 878, 728, 480, 185, 18.4], "restoring_stress_GPa": [11.52, 12.12, 8.62, 4.29, 0.09, -4.11, -8.46, -11.98, -11.4, 0.0], "expansion_along_the_normal_ang": [0.08, 0.17, 0.25, 0.3, 0.32, 0.31, 0.26, 0.18, 0.09, 0.04], "shortest_distance_across_the_plane_ang": ["P–In 2.48", "P–In 2.45", "P–In 2.44", "P–In 2.44", "P–In 2.44", "P–In 2.44", "P–In 2.44", "P–In 2.45", "P–In 2.48", "P–In 2.56"]}, "at_the_highest_point_r2SCAN": {"on_the_coarser_mesh_mJ_per_m2": 922, "nearest_inequivalent_atoms": [{"element": "P", "height_ang": -4.02, "neighbours_ang": "3 In at 2.550, 1 In at 2.570", "bader_charge_e": -0.93}, {"element": "In", "height_ang": -3.19, "neighbours_ang": "3 P at 2.550, 1 P at 2.558", "bader_charge_e": 1.01}, {"element": "P", "height_ang": -0.63, "neighbours_ang": "2 In at 2.438, 1 In at 2.558", "bader_charge_e": -0.88}, {"element": "In", "height_ang": 0.63, "neighbours_ang": "2 P at 2.438, 1 P at 2.508", "bader_charge_e": 0.94}, {"element": "P", "height_ang": 3.14, "neighbours_ang": "1 In at 2.508, 3 In at 2.565", "bader_charge_e": -0.95}, {"element": "In", "height_ang": 4.01, "neighbours_ang": "1 P at 2.534, 3 P at 2.565", "bader_charge_e": 1.0}], "cell_ang": [[4.177, 0.0, 0.0], [2.088, 3.617, 0.0], [1.044, 0.603, 20.785]], "atoms_ang": ["In 2.088 1.206 0.305", "P 2.088 1.206 2.862", "In 4.177 2.411 3.701", "P 4.177 2.411 6.271", "In 6.265 3.617 7.099", "P 6.265 3.617 9.657", "In 3.133 1.809 10.916", "P 3.133 1.809 13.425", "In 5.221 3.014 14.300", "P 5.221 3.014 16.834", "In 1.044 0.603 17.694", "P 1.044 0.603 20.240"]}}, "energy_at_the_straight_path's_end_mJ_per_m2": {"r2SCAN": 18.4, "HSE06": 15.0, "PBEsol": 18.2, "LDA": 21.4}, "perfect_crystal_r2SCAN": {"space_group": "F-43m (216)", "unstrained_cell_to_which_the_indices_refer": {"a_ang": 5.907, "b_ang": 5.907, "c_ang": 5.907, "alpha": 90.0, "beta": 90.0, "gamma": 90.0}, "bulk_modulus_at_fixed_shape_and_sites_GPa": 68, "unstrained_gap_eV": 1.03, "atoms": [{"element": "In", "neighbours_ang": "4 P at 2.558", "bader_charge_e": 0.99}, {"element": "P", "neighbours_ang": "4 In at 2.558", "bader_charge_e": -0.94}]}, "run_times": ["r²SCAN relaxation of the perfect crystal, in the DFT code (2 atoms): 7 s on 8 vCPUs (AMD EPYC).", "a search of paths of slip on the learned potential PET-MAD (8 atoms): 17 s on 16 vCPUs (AMD EPYC).", "r²SCAN single points of the perfect crystal, in the DFT code (12 atoms): 47 s on 8 vCPUs (Intel Xeon).", "r²SCAN relaxations and single points along a slip, in the DFT code, 2 runs (12 atoms): 878 to 1,243 s each on 16 vCPUs (Intel Xeon).", "HSE06 single points on r²SCAN's structures, in the DFT code (12 atoms): 177 s on 16 vCPUs (AMD EPYC).", "PBEsol search for the perfect crystal's volume, in the DFT code (2 atoms): 4 s on 8 vCPUs (AMD EPYC).", "PBEsol single points on r²SCAN's structures, in the DFT code (12 atoms): 43 s on 16 vCPUs (AMD EPYC).", "LDA search for the perfect crystal's volume, in the DFT code (2 atoms): 4 s on 8 vCPUs (AMD EPYC).", "LDA single points on r²SCAN's structures, in the DFT code (12 atoms): 38 s on 16 vCPUs (AMD EPYC)."]}